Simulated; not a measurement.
{"series": "Thermal ALD from Ni(EtCp)2 and Si2H6", "what_changes": "the film or its face", "about": "These values are gathered from the members' own records, and the series may have further members that aren't given here. A pair of members is compared in the methods that have both. The methods disagree on it if two put it in opposite orders, each by more than any stated margin, and it's otherwise too close to tell if one is within that margin. Signs are counted likewise. A percentage is null where the mean size is within the margin. Agreement between methods doesn't show that they're right.", "quantities": [{"quantity": "the lowest temperature at which the precursor by itself goes on depositing its metal, or a carbide, nitride, oxide or phosphide of it, in K", "methods_and_checks": ["Our own mean-field simulations of thermal ALD on one face of the film, every 25 °C from 50 to 650 °C, with rate constants from plane-wave DFT: rev-vdW-DF2's structures and vibrations, and each functional's single points. Doses are 10 Pa of the precursor for 2 s and 100 Pa of each co-reactant for 10 s. optB88-vdW is close kin to rev-vdW-DF2, and RPBE has no dispersion, which can give a molecule a false barrier to landing. The model has only the film's own surface and buries free carbon only where a quantity says so, so it can miss the decomposition that ends a real window. It assumes that by-products never return, so that an uphill cycle can run, that a dose of Si or B limits itself, and that just one layer of a compound film can react in a cycle, and mixes freely. It also assumes that H and a co-reactant's own species don't crowd the precursor's, though in DFT's layers they do. Many windows rest on that, so a note gives rev-vdW-DF2's value with shared crowding where it differs. Each cycle has its own list of steps, whose choice can change a carbon-bearing precursor's growth hundreds of times, and decide whether there is any. A full layer can jam, since a step's products need their whole size in it, which can give a false lack of growth. Growth can be very sensitive to those sizes: making one residue 7% smaller cut one cycle's a hundredfold, and giving fragments that differ only in H their own sizes, in place of one, moved some onsets by over 200 K, in several functionals alike. Growth counts as the film's where it's near its composition, the precursor doesn't go on depositing with its residues, and no one foreign solid stays favoured, with over one atom a nm² of its foreign elements on the face, through all the doses (in unlimited growth, the precursor's) of the last cycle, or of most of the last ones where they swing. One usually is after some dose, so a real film may be impure. Growth doesn't count as self-limited where a longer dose of the precursor, or of a co-reactant with Al or Zn, was found to raise the deposit steeply, to several layers. All four functionals put every checked deposition from a halide, a carbonyl or RuO4 too far uphill, by about half of its enthalpy's mean size, so a lack of growth, or etching, may be false even where they agree. This model missed our pass mark against published processes (70% of each outcome right, and temperatures within 50 K, better than guessing their median and 75% in order). So did an earlier version, whose cases guided its changes. It ran at its own doses, on flat faces, and is fitted to no case, but wasn't built blind to any. Growth counted, self-limited or not, at any temperature that the paper tried, unless one foreign solid stayed favoured. The figures are rev-vdW-DF2's. Its new cases are too few for a pass. Of 6 processes that grew the metal, it grew it in 3, but all of those are just old cases with one more dose. In 6 that grew an oxide or a nitride, it grew no metal, but nothing else either. For 7 precursors, its temperatures of decomposition were a mean 219 K from the published ones (42% of the absolute temperature; +162 K with its sign), or 120 K (23%; +40 K) if their carbon can become graphite, against 85 K for guessing their median. Many of the published ones are only upper bounds, and one is disputed. On the old cases, which are no test of the changes, it grew the metal in 19 of the 24 that did (RPBE in 4, and rev-vdW-DF2 in 2 if every adsorbate crowds every other), and wrongly in 3 of the 11 that didn't. It was off by 78 K (16%; +58 K) in 18 lowest reported temperatures of growth, against 47 K for guessing, and by 267 K (50%; +255 K) in 8 of decomposition, or 126 K (24%; +37 K) with graphite, against 86 K. Temperatures outside 50 to 650 °C count as those ends, and without graphite 9 of the 15 precursors didn't decompose below 650 °C. Most of the processes that grew the metal burn the ligands of Ru, Rh or Ir, and none confirms the model's growth from a chloride, or of a silicide or an aluminide. The model also missed our pass mark on published processes for Co, Cu, Ni, Pt, W and four nitrides, with no silicide or aluminide among them. They were listed beforehand, but the model was then changed after runs on closely related cycles, and a few weren't calculated. In rev-vdW-DF2 it grew the metal in 13 of 15 that did (7 if every adsorbate crowds every other, and 4 in RPBE), though two of those were only a Cu precursor's own decomposition. The count stayed at 13 until more of nitrogen's steps were added, which made it 14, but that came after these results had been seen, so the gain is no test. It grew the metal in just 2 of 12 more that had been set aside as poorer tests. It grew a conducting nitride in 2 of 10 that did, and only from 450 °C. Of 28 that gave an oxide, another nitride or nothing, it wrongly grew the conductor in 11 (4 with that crowding), and nothing in 14. With O₂ or O₃ as the only co-reactant, all 12 processes of Co, Cu, Ni and W really gave oxides, but it gave the metal in 7. It was off by a mean 122 K (23% of the absolute temperature; +89 K with its sign) in 11 lowest reported temperatures of growth, most of all on the nitrides, against 79 K for guessing their median. In 11 temperatures of decomposition, many only bounds and none on Cu or Ni, it was off by 264 K (51%; +264 K), or 135 K (26%; +84 K) with graphite, against 66 K. Those figures count as 650 °C the 2 that didn't grow below that, and the 7 that didn't decompose (1 with graphite)."], "members": [{"member": "NiSi(010)", "note": "No temperature can be given in r²SCAN+rVV10 and RPBE. With shared crowding, 448 K. Any metal from the precursor by itself grows at this compound face's rates, though it would soon cover the face, so such growth may be false. The precursor's carbon has no sink in the model's main runs, so any that stays shuts the face, and limits the growth by assumption. A lack of deposition by the precursor alone, or a window's upper end, is therefore no sign that it's stable. In the other limit, if its carbon can also become graphite with no barrier, which may be too easy, the precursor alone first goes on depositing at 400 °C in rev-vdW-DF2. Only bare C atoms and chains become graphite, so any other fragments can jam the face, and delay that by over 100 K.", "rev-vdW-DF2": 723.0, "optB88-vdW": 473.0}, {"member": "NiSi(111)", "note": "No temperature can be given in RPBE. With shared crowding, none. Any metal from the precursor by itself grows at this compound face's rates, though it would soon cover the face, so such growth may be false. The precursor's carbon has no sink in the model's main runs, so any that stays shuts the face, and limits the growth by assumption. A lack of deposition by the precursor alone, or a window's upper end, is therefore no sign that it's stable. In the other limit, if its carbon can also become graphite with no barrier, which may be too easy, the precursor alone first goes on depositing at 325 °C in rev-vdW-DF2. Only bare C atoms and chains become graphite, so any other fragments can jam the face, and delay that by over 100 K.", "rev-vdW-DF2": 598.0, "r²SCAN+rVV10": 698.0, "optB88-vdW": 573.0}, {"member": "NiSi₂(111)", "note": "No temperature can be given in RPBE. With shared crowding, none. Any metal from the precursor by itself grows at this compound face's rates, though it would soon cover the face, so such growth may be false. The precursor's carbon has no sink in the model's main runs, so any that stays shuts the face, and limits the growth by assumption. A lack of deposition by the precursor alone, or a window's upper end, is therefore no sign that it's stable. In the other limit, if its carbon can also become graphite with no barrier, which may be too easy, the precursor alone first goes on depositing at 150 °C in rev-vdW-DF2. Only bare C atoms and chains become graphite, so any other fragments can jam the face, and delay that by over 100 K. Near or below the simulated amounts of Ni*, DFT's layers rebuild the face or react, so their saturation is unsure, and a real face may go on reacting.", "rev-vdW-DF2": 423.0, "r²SCAN+rVV10": 548.0, "optB88-vdW": 398.0}, {"member": "δ-Ni₂Si(100)", "note": "No temperature can be given in r²SCAN+rVV10 and RPBE. Any metal from the precursor by itself grows at this compound face's rates, though it would soon cover the face, so such growth may be false. At 600 to 625 °C in rev-vdW-DF2 the deposit rises in step with the precursor's dose, though the precursor alone deposits almost nothing. That run has only the shared steps, and may crowd the precursor's own O, N or Si differently, so either result may be false. The precursor's carbon has no sink in the model's main runs, so any that stays shuts the face, and limits the growth by assumption. A lack of deposition by the precursor alone, or a window's upper end, is therefore no sign that it's stable. In the other limit, if its carbon can also become graphite with no barrier, which may be too easy, the precursor alone first goes on depositing at 225 °C in rev-vdW-DF2. Only bare C atoms and chains become graphite, so any other fragments can jam the face, and delay that by over 100 K.", "rev-vdW-DF2": 498.0, "optB88-vdW": 498.0}], "agreement": {"margin": 25.0, "all methods": {"on_each_member's_sign": {"agree": 4, "disagree": 0}, "on_each_pair's_order": {"agree": 4, "disagree": 1, "too_close_to_tell": 1}}, "optB88-vdW against rev-vdW-DF2": {"on_each_member's_sign": {"agree": 4, "disagree": 0}, "on_each_pair's_order": {"agree": 4, "disagree": 1, "too_close_to_tell": 1}, "mean_difference": -75.0, "mean_absolute_difference_as_percent_of_the_mean_size": 13.4, "mean_absolute_difference_in_changes_between_members_as_percent_of_their_mean_size": 75.0}, "r²SCAN+rVV10 against rev-vdW-DF2": {"on_each_member's_sign": {"agree": 2, "disagree": 0}, "on_each_pair's_order": {"agree": 1, "disagree": 0}, "mean_difference": 112.0, "mean_absolute_difference_as_percent_of_the_mean_size": 22.0, "mean_absolute_difference_in_changes_between_members_as_percent_of_their_mean_size": 14.3}}}, {"quantity": "the lowest temperature at which one dose of the precursor by itself leaves a C atom a nm² in broken ligands, in K", "methods_and_checks": ["Our own mean-field simulations of thermal ALD on one face of the film, every 25 °C from 50 to 650 °C, with rate constants from plane-wave DFT: rev-vdW-DF2's structures and vibrations, and each functional's single points. Doses are 10 Pa of the precursor for 2 s and 100 Pa of each co-reactant for 10 s. optB88-vdW is close kin to rev-vdW-DF2, and RPBE has no dispersion, which can give a molecule a false barrier to landing. The model has only the film's own surface and buries free carbon only where a quantity says so, so it can miss the decomposition that ends a real window. It assumes that by-products never return, so that an uphill cycle can run, that a dose of Si or B limits itself, and that just one layer of a compound film can react in a cycle, and mixes freely. It also assumes that H and a co-reactant's own species don't crowd the precursor's, though in DFT's layers they do. Many windows rest on that, so a note gives rev-vdW-DF2's value with shared crowding where it differs. Each cycle has its own list of steps, whose choice can change a carbon-bearing precursor's growth hundreds of times, and decide whether there is any. A full layer can jam, since a step's products need their whole size in it, which can give a false lack of growth. Growth can be very sensitive to those sizes: making one residue 7% smaller cut one cycle's a hundredfold, and giving fragments that differ only in H their own sizes, in place of one, moved some onsets by over 200 K, in several functionals alike. Growth counts as the film's where it's near its composition, the precursor doesn't go on depositing with its residues, and no one foreign solid stays favoured, with over one atom a nm² of its foreign elements on the face, through all the doses (in unlimited growth, the precursor's) of the last cycle, or of most of the last ones where they swing. One usually is after some dose, so a real film may be impure. Growth doesn't count as self-limited where a longer dose of the precursor, or of a co-reactant with Al or Zn, was found to raise the deposit steeply, to several layers. All four functionals put every checked deposition from a halide, a carbonyl or RuO4 too far uphill, by about half of its enthalpy's mean size, so a lack of growth, or etching, may be false even where they agree. This model missed our pass mark against published processes (70% of each outcome right, and temperatures within 50 K, better than guessing their median and 75% in order). So did an earlier version, whose cases guided its changes. It ran at its own doses, on flat faces, and is fitted to no case, but wasn't built blind to any. Growth counted, self-limited or not, at any temperature that the paper tried, unless one foreign solid stayed favoured. The figures are rev-vdW-DF2's. Its new cases are too few for a pass. Of 6 processes that grew the metal, it grew it in 3, but all of those are just old cases with one more dose. In 6 that grew an oxide or a nitride, it grew no metal, but nothing else either. For 7 precursors, its temperatures of decomposition were a mean 219 K from the published ones (42% of the absolute temperature; +162 K with its sign), or 120 K (23%; +40 K) if their carbon can become graphite, against 85 K for guessing their median. Many of the published ones are only upper bounds, and one is disputed. On the old cases, which are no test of the changes, it grew the metal in 19 of the 24 that did (RPBE in 4, and rev-vdW-DF2 in 2 if every adsorbate crowds every other), and wrongly in 3 of the 11 that didn't. It was off by 78 K (16%; +58 K) in 18 lowest reported temperatures of growth, against 47 K for guessing, and by 267 K (50%; +255 K) in 8 of decomposition, or 126 K (24%; +37 K) with graphite, against 86 K. Temperatures outside 50 to 650 °C count as those ends, and without graphite 9 of the 15 precursors didn't decompose below 650 °C. Most of the processes that grew the metal burn the ligands of Ru, Rh or Ir, and none confirms the model's growth from a chloride, or of a silicide or an aluminide. The model also missed our pass mark on published processes for Co, Cu, Ni, Pt, W and four nitrides, with no silicide or aluminide among them. They were listed beforehand, but the model was then changed after runs on closely related cycles, and a few weren't calculated. In rev-vdW-DF2 it grew the metal in 13 of 15 that did (7 if every adsorbate crowds every other, and 4 in RPBE), though two of those were only a Cu precursor's own decomposition. The count stayed at 13 until more of nitrogen's steps were added, which made it 14, but that came after these results had been seen, so the gain is no test. It grew the metal in just 2 of 12 more that had been set aside as poorer tests. It grew a conducting nitride in 2 of 10 that did, and only from 450 °C. Of 28 that gave an oxide, another nitride or nothing, it wrongly grew the conductor in 11 (4 with that crowding), and nothing in 14. With O₂ or O₃ as the only co-reactant, all 12 processes of Co, Cu, Ni and W really gave oxides, but it gave the metal in 7. It was off by a mean 122 K (23% of the absolute temperature; +89 K with its sign) in 11 lowest reported temperatures of growth, most of all on the nitrides, against 79 K for guessing their median. In 11 temperatures of decomposition, many only bounds and none on Cu or Ni, it was off by 264 K (51%; +264 K), or 135 K (26%; +84 K) with graphite, against 66 K. Those figures count as 650 °C the 2 that didn't grow below that, and the 7 that didn't decompose (1 with graphite)."], "members": [{"member": "NiSi(010)", "note": "None up to 923 K in RPBE. Perhaps lower in rev-vdW-DF2, r²SCAN+rVV10 and optB88-vdW. Any metal from the precursor by itself grows at this compound face's rates, though it would soon cover the face, so such growth may be false. The precursor's carbon has no sink in the model's main runs, so any that stays shuts the face, and limits the growth by assumption. A lack of deposition by the precursor alone, or a window's upper end, is therefore no sign that it's stable. In the other limit, if its carbon can also become graphite with no barrier, which may be too easy, the precursor alone first goes on depositing at 400 °C in rev-vdW-DF2. Only bare C atoms and chains become graphite, so any other fragments can jam the face, and delay that by over 100 K.", "rev-vdW-DF2": 323.0, "r²SCAN+rVV10": 323.0, "optB88-vdW": 323.0}, {"member": "NiSi(111)", "note": "None up to 923 K in RPBE. Perhaps lower in rev-vdW-DF2, r²SCAN+rVV10 and optB88-vdW. Any metal from the precursor by itself grows at this compound face's rates, though it would soon cover the face, so such growth may be false. The precursor's carbon has no sink in the model's main runs, so any that stays shuts the face, and limits the growth by assumption. A lack of deposition by the precursor alone, or a window's upper end, is therefore no sign that it's stable. In the other limit, if its carbon can also become graphite with no barrier, which may be too easy, the precursor alone first goes on depositing at 325 °C in rev-vdW-DF2. Only bare C atoms and chains become graphite, so any other fragments can jam the face, and delay that by over 100 K.", "rev-vdW-DF2": 323.0, "r²SCAN+rVV10": 323.0, "optB88-vdW": 323.0}, {"member": "NiSi₂(111)", "note": "None up to 923 K in RPBE. Perhaps lower in rev-vdW-DF2, r²SCAN+rVV10 and optB88-vdW. Any metal from the precursor by itself grows at this compound face's rates, though it would soon cover the face, so such growth may be false. The precursor's carbon has no sink in the model's main runs, so any that stays shuts the face, and limits the growth by assumption. A lack of deposition by the precursor alone, or a window's upper end, is therefore no sign that it's stable. In the other limit, if its carbon can also become graphite with no barrier, which may be too easy, the precursor alone first goes on depositing at 150 °C in rev-vdW-DF2. Only bare C atoms and chains become graphite, so any other fragments can jam the face, and delay that by over 100 K. Near or below the simulated amounts of Ni*, DFT's layers rebuild the face or react, so their saturation is unsure, and a real face may go on reacting.", "rev-vdW-DF2": 323.0, "r²SCAN+rVV10": 323.0, "optB88-vdW": 323.0}, {"member": "δ-Ni₂Si(100)", "note": "None up to 923 K in RPBE. Perhaps lower in rev-vdW-DF2, r²SCAN+rVV10 and optB88-vdW. Any metal from the precursor by itself grows at this compound face's rates, though it would soon cover the face, so such growth may be false. At 600 to 625 °C in rev-vdW-DF2 the deposit rises in step with the precursor's dose, though the precursor alone deposits almost nothing. That run has only the shared steps, and may crowd the precursor's own O, N or Si differently, so either result may be false. The precursor's carbon has no sink in the model's main runs, so any that stays shuts the face, and limits the growth by assumption. A lack of deposition by the precursor alone, or a window's upper end, is therefore no sign that it's stable. In the other limit, if its carbon can also become graphite with no barrier, which may be too easy, the precursor alone first goes on depositing at 225 °C in rev-vdW-DF2. Only bare C atoms and chains become graphite, so any other fragments can jam the face, and delay that by over 100 K.", "rev-vdW-DF2": 323.0, "r²SCAN+rVV10": 323.0, "optB88-vdW": 323.0}], "agreement": {"margin": 25.0, "all methods": {"on_each_member's_sign": {"agree": 4, "disagree": 0}, "on_each_pair's_order": {"agree": 0, "disagree": 0, "too_close_to_tell": 6}}, "r²SCAN+rVV10 against rev-vdW-DF2": {"on_each_member's_sign": {"agree": 4, "disagree": 0}, "on_each_pair's_order": {"agree": 0, "disagree": 0, "too_close_to_tell": 6}, "mean_difference": 0.0, "mean_absolute_difference_as_percent_of_the_mean_size": 0.0, "mean_absolute_difference_in_changes_between_members_as_percent_of_their_mean_size": null}, "optB88-vdW against rev-vdW-DF2": {"on_each_member's_sign": {"agree": 4, "disagree": 0}, "on_each_pair's_order": {"agree": 0, "disagree": 0, "too_close_to_tell": 6}, "mean_difference": 0.0, "mean_absolute_difference_as_percent_of_the_mean_size": 0.0, "mean_absolute_difference_in_changes_between_members_as_percent_of_their_mean_size": null}}}, {"quantity": "the lowest temperature at which the precursor by itself goes on depositing if its carbon can also become graphite with no barrier, in K", "methods_and_checks": ["Our own mean-field simulations of thermal ALD on one face of the film, every 25 °C from 50 to 650 °C, with rate constants from plane-wave DFT: rev-vdW-DF2's structures and vibrations, and each functional's single points. Doses are 10 Pa of the precursor for 2 s and 100 Pa of each co-reactant for 10 s. optB88-vdW is close kin to rev-vdW-DF2, and RPBE has no dispersion, which can give a molecule a false barrier to landing. The model has only the film's own surface and buries free carbon only where a quantity says so, so it can miss the decomposition that ends a real window. It assumes that by-products never return, so that an uphill cycle can run, that a dose of Si or B limits itself, and that just one layer of a compound film can react in a cycle, and mixes freely. It also assumes that H and a co-reactant's own species don't crowd the precursor's, though in DFT's layers they do. Many windows rest on that, so a note gives rev-vdW-DF2's value with shared crowding where it differs. Each cycle has its own list of steps, whose choice can change a carbon-bearing precursor's growth hundreds of times, and decide whether there is any. A full layer can jam, since a step's products need their whole size in it, which can give a false lack of growth. Growth can be very sensitive to those sizes: making one residue 7% smaller cut one cycle's a hundredfold, and giving fragments that differ only in H their own sizes, in place of one, moved some onsets by over 200 K, in several functionals alike. Growth counts as the film's where it's near its composition, the precursor doesn't go on depositing with its residues, and no one foreign solid stays favoured, with over one atom a nm² of its foreign elements on the face, through all the doses (in unlimited growth, the precursor's) of the last cycle, or of most of the last ones where they swing. One usually is after some dose, so a real film may be impure. Growth doesn't count as self-limited where a longer dose of the precursor, or of a co-reactant with Al or Zn, was found to raise the deposit steeply, to several layers. All four functionals put every checked deposition from a halide, a carbonyl or RuO4 too far uphill, by about half of its enthalpy's mean size, so a lack of growth, or etching, may be false even where they agree. This model missed our pass mark against published processes (70% of each outcome right, and temperatures within 50 K, better than guessing their median and 75% in order). So did an earlier version, whose cases guided its changes. It ran at its own doses, on flat faces, and is fitted to no case, but wasn't built blind to any. Growth counted, self-limited or not, at any temperature that the paper tried, unless one foreign solid stayed favoured. The figures are rev-vdW-DF2's. Its new cases are too few for a pass. Of 6 processes that grew the metal, it grew it in 3, but all of those are just old cases with one more dose. In 6 that grew an oxide or a nitride, it grew no metal, but nothing else either. For 7 precursors, its temperatures of decomposition were a mean 219 K from the published ones (42% of the absolute temperature; +162 K with its sign), or 120 K (23%; +40 K) if their carbon can become graphite, against 85 K for guessing their median. Many of the published ones are only upper bounds, and one is disputed. On the old cases, which are no test of the changes, it grew the metal in 19 of the 24 that did (RPBE in 4, and rev-vdW-DF2 in 2 if every adsorbate crowds every other), and wrongly in 3 of the 11 that didn't. It was off by 78 K (16%; +58 K) in 18 lowest reported temperatures of growth, against 47 K for guessing, and by 267 K (50%; +255 K) in 8 of decomposition, or 126 K (24%; +37 K) with graphite, against 86 K. Temperatures outside 50 to 650 °C count as those ends, and without graphite 9 of the 15 precursors didn't decompose below 650 °C. Most of the processes that grew the metal burn the ligands of Ru, Rh or Ir, and none confirms the model's growth from a chloride, or of a silicide or an aluminide. The model also missed our pass mark on published processes for Co, Cu, Ni, Pt, W and four nitrides, with no silicide or aluminide among them. They were listed beforehand, but the model was then changed after runs on closely related cycles, and a few weren't calculated. In rev-vdW-DF2 it grew the metal in 13 of 15 that did (7 if every adsorbate crowds every other, and 4 in RPBE), though two of those were only a Cu precursor's own decomposition. The count stayed at 13 until more of nitrogen's steps were added, which made it 14, but that came after these results had been seen, so the gain is no test. It grew the metal in just 2 of 12 more that had been set aside as poorer tests. It grew a conducting nitride in 2 of 10 that did, and only from 450 °C. Of 28 that gave an oxide, another nitride or nothing, it wrongly grew the conductor in 11 (4 with that crowding), and nothing in 14. With O₂ or O₃ as the only co-reactant, all 12 processes of Co, Cu, Ni and W really gave oxides, but it gave the metal in 7. It was off by a mean 122 K (23% of the absolute temperature; +89 K with its sign) in 11 lowest reported temperatures of growth, most of all on the nitrides, against 79 K for guessing their median. In 11 temperatures of decomposition, many only bounds and none on Cu or Ni, it was off by 264 K (51%; +264 K), or 135 K (26%; +84 K) with graphite, against 66 K. Those figures count as 650 °C the 2 that didn't grow below that, and the 7 that didn't decompose (1 with graphite)."], "members": [{"member": "NiSi(010)", "note": "No temperature can be given in RPBE. With shared crowding, 448 K. Any metal from the precursor by itself grows at this compound face's rates, though it would soon cover the face, so such growth may be false. The precursor's carbon has no sink in the model's main runs, so any that stays shuts the face, and limits the growth by assumption. A lack of deposition by the precursor alone, or a window's upper end, is therefore no sign that it's stable. In the other limit, if its carbon can also become graphite with no barrier, which may be too easy, the precursor alone first goes on depositing at 400 °C in rev-vdW-DF2. Only bare C atoms and chains become graphite, so any other fragments can jam the face, and delay that by over 100 K.", "rev-vdW-DF2": 673.0, "r²SCAN+rVV10": 723.0, "optB88-vdW": 473.0}, {"member": "NiSi(111)", "note": "No temperature can be given in RPBE. With shared crowding, none. Any metal from the precursor by itself grows at this compound face's rates, though it would soon cover the face, so such growth may be false. The precursor's carbon has no sink in the model's main runs, so any that stays shuts the face, and limits the growth by assumption. A lack of deposition by the precursor alone, or a window's upper end, is therefore no sign that it's stable. In the other limit, if its carbon can also become graphite with no barrier, which may be too easy, the precursor alone first goes on depositing at 325 °C in rev-vdW-DF2. Only bare C atoms and chains become graphite, so any other fragments can jam the face, and delay that by over 100 K.", "rev-vdW-DF2": 598.0, "r²SCAN+rVV10": 698.0, "optB88-vdW": 573.0}, {"member": "NiSi₂(111)", "note": "No temperature can be given in RPBE. With shared crowding, none. Any metal from the precursor by itself grows at this compound face's rates, though it would soon cover the face, so such growth may be false. The precursor's carbon has no sink in the model's main runs, so any that stays shuts the face, and limits the growth by assumption. A lack of deposition by the precursor alone, or a window's upper end, is therefore no sign that it's stable. In the other limit, if its carbon can also become graphite with no barrier, which may be too easy, the precursor alone first goes on depositing at 150 °C in rev-vdW-DF2. Only bare C atoms and chains become graphite, so any other fragments can jam the face, and delay that by over 100 K. Near or below the simulated amounts of Ni*, DFT's layers rebuild the face or react, so their saturation is unsure, and a real face may go on reacting.", "rev-vdW-DF2": 423.0, "r²SCAN+rVV10": 548.0, "optB88-vdW": 398.0}, {"member": "δ-Ni₂Si(100)", "note": "No temperature can be given in RPBE. Any metal from the precursor by itself grows at this compound face's rates, though it would soon cover the face, so such growth may be false. At 600 to 625 °C in rev-vdW-DF2 the deposit rises in step with the precursor's dose, though the precursor alone deposits almost nothing. That run has only the shared steps, and may crowd the precursor's own O, N or Si differently, so either result may be false. The precursor's carbon has no sink in the model's main runs, so any that stays shuts the face, and limits the growth by assumption. A lack of deposition by the precursor alone, or a window's upper end, is therefore no sign that it's stable. In the other limit, if its carbon can also become graphite with no barrier, which may be too easy, the precursor alone first goes on depositing at 225 °C in rev-vdW-DF2. Only bare C atoms and chains become graphite, so any other fragments can jam the face, and delay that by over 100 K.", "rev-vdW-DF2": 498.0, "r²SCAN+rVV10": 748.0, "optB88-vdW": 498.0}], "agreement": {"margin": 25.0, "all methods": {"on_each_member's_sign": {"agree": 4, "disagree": 0}, "on_each_pair's_order": {"agree": 3, "disagree": 2, "too_close_to_tell": 1}}, "r²SCAN+rVV10 against rev-vdW-DF2": {"on_each_member's_sign": {"agree": 4, "disagree": 0}, "on_each_pair's_order": {"agree": 3, "disagree": 1, "too_close_to_tell": 2}, "mean_difference": 131.0, "mean_absolute_difference_as_percent_of_the_mean_size": 24.0, "mean_absolute_difference_in_changes_between_members_as_percent_of_their_mean_size": 73.5}, "optB88-vdW against rev-vdW-DF2": {"on_each_member's_sign": {"agree": 4, "disagree": 0}, "on_each_pair's_order": {"agree": 4, "disagree": 1, "too_close_to_tell": 1}, "mean_difference": -62.5, "mean_absolute_difference_as_percent_of_the_mean_size": 11.4, "mean_absolute_difference_in_changes_between_members_as_percent_of_their_mean_size": 70.6}}}, {"quantity": "the width of the film's window of self-limited growth up to 400 °C, in K (25 for each temperature in it)", "methods_and_checks": ["Our own mean-field simulations of thermal ALD on one face of the film, every 25 °C from 50 to 650 °C, with rate constants from plane-wave DFT: rev-vdW-DF2's structures and vibrations, and each functional's single points. Doses are 10 Pa of the precursor for 2 s and 100 Pa of each co-reactant for 10 s. optB88-vdW is close kin to rev-vdW-DF2, and RPBE has no dispersion, which can give a molecule a false barrier to landing. The model has only the film's own surface and buries free carbon only where a quantity says so, so it can miss the decomposition that ends a real window. It assumes that by-products never return, so that an uphill cycle can run, that a dose of Si or B limits itself, and that just one layer of a compound film can react in a cycle, and mixes freely. It also assumes that H and a co-reactant's own species don't crowd the precursor's, though in DFT's layers they do. Many windows rest on that, so a note gives rev-vdW-DF2's value with shared crowding where it differs. Each cycle has its own list of steps, whose choice can change a carbon-bearing precursor's growth hundreds of times, and decide whether there is any. A full layer can jam, since a step's products need their whole size in it, which can give a false lack of growth. Growth can be very sensitive to those sizes: making one residue 7% smaller cut one cycle's a hundredfold, and giving fragments that differ only in H their own sizes, in place of one, moved some onsets by over 200 K, in several functionals alike. Growth counts as the film's where it's near its composition, the precursor doesn't go on depositing with its residues, and no one foreign solid stays favoured, with over one atom a nm² of its foreign elements on the face, through all the doses (in unlimited growth, the precursor's) of the last cycle, or of most of the last ones where they swing. One usually is after some dose, so a real film may be impure. Growth doesn't count as self-limited where a longer dose of the precursor, or of a co-reactant with Al or Zn, was found to raise the deposit steeply, to several layers. All four functionals put every checked deposition from a halide, a carbonyl or RuO4 too far uphill, by about half of its enthalpy's mean size, so a lack of growth, or etching, may be false even where they agree. This model missed our pass mark against published processes (70% of each outcome right, and temperatures within 50 K, better than guessing their median and 75% in order). So did an earlier version, whose cases guided its changes. It ran at its own doses, on flat faces, and is fitted to no case, but wasn't built blind to any. Growth counted, self-limited or not, at any temperature that the paper tried, unless one foreign solid stayed favoured. The figures are rev-vdW-DF2's. Its new cases are too few for a pass. Of 6 processes that grew the metal, it grew it in 3, but all of those are just old cases with one more dose. In 6 that grew an oxide or a nitride, it grew no metal, but nothing else either. For 7 precursors, its temperatures of decomposition were a mean 219 K from the published ones (42% of the absolute temperature; +162 K with its sign), or 120 K (23%; +40 K) if their carbon can become graphite, against 85 K for guessing their median. Many of the published ones are only upper bounds, and one is disputed. On the old cases, which are no test of the changes, it grew the metal in 19 of the 24 that did (RPBE in 4, and rev-vdW-DF2 in 2 if every adsorbate crowds every other), and wrongly in 3 of the 11 that didn't. It was off by 78 K (16%; +58 K) in 18 lowest reported temperatures of growth, against 47 K for guessing, and by 267 K (50%; +255 K) in 8 of decomposition, or 126 K (24%; +37 K) with graphite, against 86 K. Temperatures outside 50 to 650 °C count as those ends, and without graphite 9 of the 15 precursors didn't decompose below 650 °C. Most of the processes that grew the metal burn the ligands of Ru, Rh or Ir, and none confirms the model's growth from a chloride, or of a silicide or an aluminide. The model also missed our pass mark on published processes for Co, Cu, Ni, Pt, W and four nitrides, with no silicide or aluminide among them. They were listed beforehand, but the model was then changed after runs on closely related cycles, and a few weren't calculated. In rev-vdW-DF2 it grew the metal in 13 of 15 that did (7 if every adsorbate crowds every other, and 4 in RPBE), though two of those were only a Cu precursor's own decomposition. The count stayed at 13 until more of nitrogen's steps were added, which made it 14, but that came after these results had been seen, so the gain is no test. It grew the metal in just 2 of 12 more that had been set aside as poorer tests. It grew a conducting nitride in 2 of 10 that did, and only from 450 °C. Of 28 that gave an oxide, another nitride or nothing, it wrongly grew the conductor in 11 (4 with that crowding), and nothing in 14. With O₂ or O₃ as the only co-reactant, all 12 processes of Co, Cu, Ni and W really gave oxides, but it gave the metal in 7. It was off by a mean 122 K (23% of the absolute temperature; +89 K with its sign) in 11 lowest reported temperatures of growth, most of all on the nitrides, against 79 K for guessing their median. In 11 temperatures of decomposition, many only bounds and none on Cu or Ni, it was off by 264 K (51%; +264 K), or 135 K (26%; +84 K) with graphite, against 66 K. Those figures count as 650 °C the 2 that didn't grow below that, and the 7 that didn't decompose (1 with graphite)."], "members": [{"member": "NiSi(010)", "note": "Any metal from the precursor by itself grows at this compound face's rates, though it would soon cover the face, so such growth may be false. The precursor's carbon has no sink in the model's main runs, so any that stays shuts the face, and limits the growth by assumption. A lack of deposition by the precursor alone, or a window's upper end, is therefore no sign that it's stable. In the other limit, if its carbon can also become graphite with no barrier, which may be too easy, the precursor alone first goes on depositing at 400 °C in rev-vdW-DF2. Only bare C atoms and chains become graphite, so any other fragments can jam the face, and delay that by over 100 K. Growth counts as self-limited at 325 to 350 °C in optB88-vdW, though it's unlimited at a lower temperature. Only thresholds tell the two apart, so it may still rise in step with the dose. At 400 °C in rev-vdW-DF2 the cycles don't settle, but swing, and their mean is given. Such swings need the model's uniform layer, and may not be real.", "rev-vdW-DF2": 0.0, "r²SCAN+rVV10": 0.0, "optB88-vdW": 0.0, "RPBE": 0.0}, {"member": "NiSi(111)", "note": "Any metal from the precursor by itself grows at this compound face's rates, though it would soon cover the face, so such growth may be false. The precursor's carbon has no sink in the model's main runs, so any that stays shuts the face, and limits the growth by assumption. A lack of deposition by the precursor alone, or a window's upper end, is therefore no sign that it's stable. In the other limit, if its carbon can also become graphite with no barrier, which may be too easy, the precursor alone first goes on depositing at 325 °C in rev-vdW-DF2. Only bare C atoms and chains become graphite, so any other fragments can jam the face, and delay that by over 100 K. Growth counts as self-limited at 200 to 275 °C in rev-vdW-DF2, but may not be saturated, since at up to 100 K less the deposit rises steeply with a longer dose.", "rev-vdW-DF2": 0.0, "r²SCAN+rVV10": 0.0, "optB88-vdW": 0.0, "RPBE": 0.0}, {"member": "NiSi₂(111)", "note": "With shared crowding, 25 K. Any metal from the precursor by itself grows at this compound face's rates, though it would soon cover the face, so such growth may be false. The precursor's carbon has no sink in the model's main runs, so any that stays shuts the face, and limits the growth by assumption. A lack of deposition by the precursor alone, or a window's upper end, is therefore no sign that it's stable. In the other limit, if its carbon can also become graphite with no barrier, which may be too easy, the precursor alone first goes on depositing at 150 °C in rev-vdW-DF2. Only bare C atoms and chains become graphite, so any other fragments can jam the face, and delay that by over 100 K. Growth counts as self-limited at 500 to 550 °C in r²SCAN+rVV10, though it's unlimited at a lower temperature. Only thresholds tell the two apart, so it may still rise in step with the dose. In rev-vdW-DF2 at 225 to 350 °C a dose converts or removes nearly all of the main solid in the one layer within reach, so with a deeper reach it might go on. Near or below the simulated amounts of Ni*, DFT's layers rebuild the face or react, so their saturation is unsure, and a real face may go on reacting.", "rev-vdW-DF2": 100.0, "r²SCAN+rVV10": 150.0, "optB88-vdW": 25.0, "RPBE": 0.0}, {"member": "δ-Ni₂Si(100)", "note": "Any metal from the precursor by itself grows at this compound face's rates, though it would soon cover the face, so such growth may be false. At 600 to 625 °C in rev-vdW-DF2 the deposit rises in step with the precursor's dose, though the precursor alone deposits almost nothing. That run has only the shared steps, and may crowd the precursor's own O, N or Si differently, so either result may be false. The precursor's carbon has no sink in the model's main runs, so any that stays shuts the face, and limits the growth by assumption. A lack of deposition by the precursor alone, or a window's upper end, is therefore no sign that it's stable. In the other limit, if its carbon can also become graphite with no barrier, which may be too easy, the precursor alone first goes on depositing at 225 °C in rev-vdW-DF2. Only bare C atoms and chains become graphite, so any other fragments can jam the face, and delay that by over 100 K. Growth counts as self-limited at 425 to 550 °C in rev-vdW-DF2, though it's unlimited at a lower temperature. Only thresholds tell the two apart, so it may still rise in step with the dose. Near or below the simulated amounts of Si*, DFT's layers rebuild the face or react, so their saturation is unsure, and a real face may go on reacting.", "rev-vdW-DF2": 0.0, "r²SCAN+rVV10": 0.0, "optB88-vdW": 0.0, "RPBE": 0.0}], "agreement": {"margin": 25.0, "all methods but RPBE": {"on_each_member's_sign": {"agree": 0, "disagree": 0, "too_close_to_tell": 4}, "on_each_pair's_order": {"agree": 0, "disagree": 0, "too_close_to_tell": 6}}, "all methods": {"on_each_member's_sign": {"agree": 0, "disagree": 0, "too_close_to_tell": 4}, "on_each_pair's_order": {"agree": 0, "disagree": 0, "too_close_to_tell": 6}}, "r²SCAN+rVV10 against rev-vdW-DF2": {"on_each_member's_sign": {"agree": 1, "disagree": 0, "too_close_to_tell": 3}, "on_each_pair's_order": {"agree": 3, "disagree": 0, "too_close_to_tell": 3}, "mean_difference": 12.5, "mean_absolute_difference_as_percent_of_the_mean_size": null, "mean_absolute_difference_in_changes_between_members_as_percent_of_their_mean_size": 50.0}, "optB88-vdW against rev-vdW-DF2": {"on_each_member's_sign": {"agree": 0, "disagree": 0, "too_close_to_tell": 4}, "on_each_pair's_order": {"agree": 0, "disagree": 0, "too_close_to_tell": 6}, "mean_difference": -18.8, "mean_absolute_difference_as_percent_of_the_mean_size": null, "mean_absolute_difference_in_changes_between_members_as_percent_of_their_mean_size": 75.0}, "RPBE against rev-vdW-DF2": {"on_each_member's_sign": {"agree": 0, "disagree": 0, "too_close_to_tell": 4}, "on_each_pair's_order": {"agree": 0, "disagree": 0, "too_close_to_tell": 6}, "mean_difference": -25.0, "mean_absolute_difference_as_percent_of_the_mean_size": null, "mean_absolute_difference_in_changes_between_members_as_percent_of_their_mean_size": 100.0}}}]}